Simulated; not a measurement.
{"film": "amorphous In–Ga–Zn oxide (In:Ga:Zn = 1:3:6)", "defect": "an oxygen vacancy", "series": "Oxygen vacancies in amorphous In–Ga–Zn oxide (In:Ga:Zn = 1:3:6), from site to site", "method": "Plane-wave PAW DFT in our DFT code, at the one k-point (¼, ¼, ¼) and at the film's own fixed lattice. r²SCAN found the structures, with the middle of a smooth cutoff at 330 eV in the searches and then at 540 eV. HSE06, DD-PBE0 and HISS are single points at those structures, at 510 eV. DD-PBE0 has 1/ε∞ = 0.288 of exact exchange, by the film's calculated ε∞, and HISS is a double range-separated hybrid. An even number of electrons was relaxed without spin, and then tested for a lower magnetic state in r²SCAN, but in the hybrids only at saddles with a narrow gap. \"HSE06, relaxed\" is no single point, but has each structure converged again in HSE06. At each charge DFT relaxed starting structures about the site, and for a full shell that stayed there a learned potential proposed more. The lowest form at the site was taken, which needn't be the lowest in the cell. Where hops were searched, it then settled, step by step, into any lower minimum that it reaches with its electrons kept, either over less than 0.2 eV or, if that minimum is no hop away, by a way no higher than its lowest hop. Values are for the settled form unless they say otherwise. A vacancy lies at that O site of the perfect film which is left over when all O are matched to those by the least movement, so it can move while trapped electrons stay on some of the same metals. An ionised one often settles at another site, and its main level then includes that move. Annealing, which wasn't done, would let an ionised one find lower sites and the glass close up further about it, and so raise its levels. A hop moves an O or H by over 1.5 Å to another site, or changes what an H is bonded to. It keeps any trapped electrons at every minimum and saddle on its way, and in r²SCAN has a barrier back of at least 0.15 eV. Its barrier is r²SCAN's highest saddle over the start, with no zero-point energy or correction for images. Where it has several, those within 0.1 eV of that one were tested too, and some lower ones, as where its prefactor is large. Its rate adds the waiting time over any of them that lengthens the wait by a quarter or more in some method. An untested one may still be the slowest. A rate is along that one way, and counts no time in any minimum but the start. A hop's end may fall further. A single hop may be undone, so these aren't the activation energies of diffusion. Climbing-image nudged elastic bands (NEBs) ran towards the likeliest neighbouring minima. A saddle was sought at each hump, and any that converged was relaxed down both sides, until saddles, or NEBs with no hump, joined the two ends, or a few rounds had run. The lowest hops found are given, with each sort of end in turn. Rates are from harmonic transition-state theory with quantum modes and no thermal expansion, times Skodje and Truhlar's tunnelling factor for a parabolic barrier. A prefactor is one saddle's rate divided by exp(−barrier/kT), so it includes the zero-point energy, which the barrier leaves out. Every method's rate has r²SCAN's prefactor, in which any other mode within 15 cm⁻¹ of zero counts as 15. The modes are the whole cell's, at the lower cutoff. Structures and charges are r²SCAN's. In, Ga and Zn count as bonded to O within 2.65, 2.35 and 2.5 Å, and to H within 2.45, 2.2 and 2.25. A bond to O is broken or made if it passes that by 0.15 Å on both sides. Coordinates are in Å from the O, the vacant site, the H or the middle of two H.", "film's_making": "The film is modelled by 8 cubic, periodic and stoichiometric cells of 154 atoms, with no surface and no hydrogen of their own. A learned potential cooled each from a melt, at 10 K/ps from 1,900 to 700 K, at no pressure. r²SCAN relaxed the cells to zero pressure, though a cube keeps a shear stress of about 1 GPa, and aged them: it put a vacancy (neutral, and +2) or a proton at each O, or a hydride beside each metal atom, relaxed, undid that and relaxed again, and kept any form that was over 0.04 eV lower with no O–O or metal–metal bond. A wider search can still find lower ones. A sputtered or ALD film isn't made so, and its structure may differ.", "known_errors": "At 34 sites r²SCAN's search was repeated with twice the effort and another seed. Of their 50 lowest barriers, 37 stayed within 0.05 eV. The rest moved by a median of 24%, and three several-fold, mostly as the defect began in another form. At the full cutoff and with opposite finite differences, 12 hops' r²SCAN prefactors moved by 0.08 of a decade (root mean square; 20%), but the harmonic approximation itself wasn't tested. Converged again in cells eight times as large, in r²SCAN at the lower cutoff, 61 barriers moved by 0.10 eV (root mean square; 12% of their mean), and most where the defect rearranges the film widely. Nine more had saddles whose filled level lay over r²SCAN's conduction edge or within 0.3 eV of it, and at least four of those ionised. Even with their electrons kept at the defect, the nine fell by 25% on average (17% in HSE06 at those structures), and two by over 75%. At the same structures, 31 r²SCAN barriers differed in VASP by 0.05 eV (root mean square; 6%). Against the RPA at the same structures, 36 barriers of defects with H were on average 12% lower in r²SCAN, and 7 to 8% in HSE06 and DD-PBE0, while HISS's scattered by 12%. For 24 of bare vacancies, the root mean square difference was 5% in HSE06 and DD-PBE0, 10% in r²SCAN and 14% in HISS. ", "lab_check": "We found no measured barrier or rate that is known to be this defect's, so these values are unchecked. Models of films' anneals and transistors' drift that were built on like calculations have missed their tests against measurements.", "cell": {"atoms": "In7 Ga21 Zn42 O84", "side_Å": 12.48, "film's_density_g/cm³": 5.44}, "site": "cell 8, site 78 (GaZn3), an O that was chosen at random, apart from its cell's others", "charges": [{"charge": "+2", "start": {"vacant_O_site_in_the_perfect_film": {"its_metals_(and_how_many_O_each_has)": "Ga at 1.85 Å (4 O), Zn at 2.00 Å (4 O), Zn at 2.03 Å (4 O), Zn at 2.06 Å (5 O)", "Bader_charge_e": -1.31, "electron's_potential_energy_over_the_mean_at_O_eV": -0.0}}, "search": "12 relaxations at neighbouring places, 21 NEBs and 26 saddles", "hops": [{"hop": "the vacancy moves", "saddles_on_the_way": 2, "film's_change": {"furthest_move": "O by 3.05 Å", "move_over_0.5_Å": "5 O, 2 Ga and 3 Zn", "bonds_broken": "1 In–O, 3 Ga–O and 4 Zn–O", "bonds_made": "1 In–O, 3 Ga–O and 4 Zn–O"}, "saddle": {"its_unstable_mode_moves_most": "O", "moving_O's_metals": "Ga at 1.88 Å (4 O), Ga at 1.96 Å (4 O), Zn at 2.08 Å (4 O)", "atoms_within_3.5_Å_of_the_moving_O_xyz": "O 0.00 0.00 0.00; Ga -0.13 -0.39 -1.83; Ga 0.40 1.92 0.10; Zn -1.00 -1.11 1.44; Ga 2.32 -0.44 -0.17; O 2.00 1.27 0.98; O 1.70 -0.36 -1.98; O -0.52 0.27 2.63; O -0.96 1.19 -2.34; O -1.20 -1.83 -2.03; Zn 1.27 0.78 2.76; O 2.34 -2.26 0.24; O 1.17 2.76 -1.42; O -0.74 3.11 0.89; O -2.57 -1.98 0.74; Ga -2.61 1.45 -1.52; Zn -2.91 -1.55 -1.09", "imaginary_wavenumber_cm⁻¹": 69}, "end": {"metals_about_the_emptied_site": "GaZn2"}, "end_over_the_start_eV": {"r²SCAN": -0.83, "HSE06": -0.95, "DD-PBE0": -0.99, "HISS": -1.12, "HSE06, relaxed": -0.94}, "barrier_eV": {"r²SCAN": 0.87, "HSE06": 0.98, "DD-PBE0": 1.03, "HISS": 1.23, "HSE06, relaxed": 0.98}, "barrier's_range_across_methods": {"eV": 0.36, "percent_of_their_mean": 36}, "zero-point_change_eV": -0.07, "rates": {"100 °C": {"prefactor_THz": 160.0, "log10_of_the_rate_per_second": {"r²SCAN": 2.5, "HSE06": 1.0, "DD-PBE0": 0.2, "HISS": -2.4, "HSE06, relaxed": 1.0}, "range_in_decades": 4.9}, "250 °C": {"prefactor_THz": 120.0, "log10_of_the_rate_per_second": {"r²SCAN": 5.7, "HSE06": 4.7, "DD-PBE0": 4.1, "HISS": 2.2, "HSE06, relaxed": 4.7}, "range_in_decades": 3.5}, "400 °C": {"prefactor_THz": 100.0, "log10_of_the_rate_per_second": {"r²SCAN": 7.5, "HSE06": 6.7, "DD-PBE0": 6.3, "HISS": 4.8, "HSE06, relaxed": 6.7}, "range_in_decades": 2.7}}}, {"hop": "the vacancy moves", "saddles_on_the_way": 2, "film's_change": {"furthest_move": "O by 2.75 Å", "move_over_0.5_Å": "15 O, 6 Zn and 1 In", "bonds_broken": "2 In–O, 1 Ga–O and 5 Zn–O", "bonds_made": "2 In–O, 3 Ga–O and 8 Zn–O"}, "saddle": {"its_unstable_mode_moves_most": "O", "moving_O's_metals": "Zn at 1.82 Å (4 O), Zn at 1.92 Å (4 O), Zn at 2.19 Å (4 O)", "atoms_within_3.5_Å_of_the_moving_O_xyz": "O 0.00 0.00 0.00; Zn -1.47 -0.82 -0.68; Zn 1.01 1.61 0.28; Zn 0.93 -1.73 -0.96; In -1.71 1.28 1.84; Ga 2.00 -0.98 1.85; O 2.33 0.84 1.56; O 0.37 -1.34 2.69; O 0.05 2.45 1.81; O 2.15 -2.12 0.44; O -2.02 -2.24 0.67; O 1.61 2.19 -1.53; O -0.48 -2.79 -1.63; O 2.24 -1.17 -2.30; Ga -0.91 -2.54 2.12", "imaginary_wavenumber_cm⁻¹": 98}, "end": {"metals_about_the_emptied_site": "InZn3"}, "end_over_the_start_eV": {"r²SCAN": -0.81, "HSE06": -0.79, "DD-PBE0": -0.77, "HISS": -0.63, "HSE06, relaxed": -0.79}, "barrier_eV": {"r²SCAN": 0.9, "HSE06": 0.97, "DD-PBE0": 0.99, "HISS": 1.01, "HSE06, relaxed": 0.98}, "barrier's_range_across_methods": {"eV": 0.1, "percent_of_their_mean": 11}, "zero-point_change_eV": -0.02, "rates": {"100 °C": {"prefactor_THz": 14.0, "log10_of_the_rate_per_second": {"r²SCAN": 0.9, "HSE06": 0.0, "DD-PBE0": -0.2, "HISS": -0.5, "HSE06, relaxed": 0.0}, "range_in_decades": 1.4}, "250 °C": {"prefactor_THz": 14.0, "log10_of_the_rate_per_second": {"r²SCAN": 4.4, "HSE06": 3.8, "DD-PBE0": 3.6, "HISS": 3.4, "HSE06, relaxed": 3.7}, "range_in_decades": 1.0}, "400 °C": {"prefactor_THz": 14.0, "log10_of_the_rate_per_second": {"r²SCAN": 6.4, "HSE06": 5.9, "DD-PBE0": 5.7, "HISS": 5.6, "HSE06, relaxed": 5.8}, "range_in_decades": 0.8}}}, {"hop": "the vacancy moves", "saddles_on_the_way": 1, "film's_change": {"furthest_move": "O by 1.87 Å", "move_over_0.5_Å": "4 O, 1 Ga and 3 Zn", "bonds_broken": "1 In–O, 1 Ga–O and 4 Zn–O", "bonds_made": "1 In–O, 2 Ga–O and 4 Zn–O"}, "saddle": {"its_unstable_mode_moves_most": "Ga", "moving_O's_metals": "Zn at 1.92 Å (3 O), Zn at 2.00 Å (4 O), Zn at 2.21 Å (4 O), Ga at 2.32 Å (5 O)", "atoms_within_3.5_Å_of_the_moving_O_xyz": "O 0.00 0.00 0.00; Zn -1.53 0.68 -0.93; Zn 0.80 -1.27 -1.33; Zn 0.78 2.05 -0.25; Ga 1.91 -0.20 1.31; O 2.11 -1.53 0.07; Ga -0.61 -1.78 1.94; O -1.09 2.47 -0.35; O 0.63 -0.69 2.67; O 2.12 1.66 1.05; O -0.42 -2.34 -2.25; In -1.85 2.25 1.66; O -2.83 -0.34 -1.81; O 2.16 -0.47 -2.60", "imaginary_wavenumber_cm⁻¹": 140}, "end": {"metals_about_the_emptied_site": "GaZn3"}, "end_over_the_start_eV": {"r²SCAN": 0.66, "HSE06": 0.7, "DD-PBE0": 0.72, "HISS": 0.8, "HSE06, relaxed": 0.7}, "barrier_eV": {"r²SCAN": 1.06, "HSE06": 1.1, "DD-PBE0": 1.12, "HISS": 1.21, "HSE06, relaxed": 1.09}, "barrier's_range_across_methods": {"eV": 0.15, "percent_of_their_mean": 14}, "zero-point_change_eV": -0.04, "rates": {"100 °C": {"prefactor_THz": 100.0, "log10_of_the_rate_per_second": {"r²SCAN": -0.2, "HSE06": -0.8, "DD-PBE0": -1.2, "HISS": -2.3, "HSE06, relaxed": -0.7}, "range_in_decades": 2.0}, "250 °C": {"prefactor_THz": 90.0, "log10_of_the_rate_per_second": {"r²SCAN": 3.8, "HSE06": 3.4, "DD-PBE0": 3.1, "HISS": 2.3, "HSE06, relaxed": 3.5}, "range_in_decades": 1.5}, "400 °C": {"prefactor_THz": 85.0, "log10_of_the_rate_per_second": {"r²SCAN": 6.0, "HSE06": 5.7, "DD-PBE0": 5.5, "HISS": 4.9, "HSE06, relaxed": 5.8}, "range_in_decades": 1.1}}}]}, {"charge": "0", "start": {"vacant_O_site_in_the_perfect_film": {"its_metals_(and_how_many_O_each_has)": "Ga at 1.85 Å (4 O), Zn at 2.00 Å (4 O), Zn at 2.03 Å (4 O), Zn at 2.06 Å (5 O)", "Bader_charge_e": -1.31, "electron's_potential_energy_over_the_mean_at_O_eV": -0.0}, "trapped_electrons": {"of_the_highest_filled_level": "Ga with 3 O has 19% (and gains 0.63 e), Zn with 3 O has 17% (and gains 0.44 e), Zn with 3 O has 6% (and gains 0.14 e)", "closest_of_those_metals": "Ga–Zn at 2.53 Å, against 3.16 in the perfect film"}}, "search": "13 relaxations at neighbouring places, 16 NEBs and 16 saddles", "ionising": "It can give electrons to the conduction band. In r²SCAN the lowest such way found has its top 0.45 eV over the start. That is only an upper bound, and has no rate, since the band lies well over its true edge at this k-point. That way is lower than any hop that was found at this charge, so in r²SCAN it would probably ionise first.", "hops": [{"hop": "the vacancy moves", "saddles_on_the_way": 3, "film's_change": {"furthest_move": "O by 3.75 Å", "move_over_0.5_Å": "4 O and 2 Zn", "bonds_broken": "3 Zn–O", "bonds_made": "2 Ga–O and 5 Zn–O"}, "saddle": {"its_unstable_mode_moves_most": "O", "moving_O's_metals": "Zn at 1.90 Å (3 O), Zn at 1.97 Å (4 O), Ga at 2.03 Å (4 O), Zn at 2.44 Å (5 O)", "atoms_within_3.5_Å_of_the_moving_O_xyz": "O 0.00 0.00 0.00; Zn 0.70 -0.69 1.62; Zn -1.12 1.34 0.90; Ga 1.81 0.84 -0.38; Zn 0.30 -2.21 -0.99; O 2.15 -1.02 -0.70; O -1.48 0.39 -2.32; O -0.94 -1.11 2.51; O -2.79 0.31 0.78; O 1.35 1.59 -2.09; Ga -0.45 1.88 -2.29; O -0.87 2.91 -0.67; Zn -2.99 0.53 -1.14; Zn -2.45 -1.61 1.51; Zn 1.20 2.34 2.03", "imaginary_wavenumber_cm⁻¹": 138}, "end": {"trapped_electrons": {"of_the_highest_filled_level": "Zn with 3 O has 21% (and gains 0.57 e), Zn with 4 O has 17% (and gains 0.37 e), Zn with 4 O has 10% (and gains 0.19 e)", "closest_of_those_metals": "Zn–Zn at 2.51 Å, against 3.12 in the perfect film"}, "metals_about_the_emptied_site": "Zn3"}, "end_over_the_start_eV": {"r²SCAN": -0.95, "HSE06": -0.99, "DD-PBE0": -1.01, "HISS": -0.99, "HSE06, relaxed": -0.97}, "barrier_eV": {"r²SCAN": 2.08, "HSE06": 2.26, "DD-PBE0": 2.37, "HISS": 2.72}, "barrier's_range_across_methods": {"eV": 0.65, "percent_of_their_mean": 27}, "zero-point_change_eV": -0.08, "rates": {"100 °C": {"prefactor_THz": 1200.0, "log10_of_the_rate_per_second": {"HSE06": -15.5, "DD-PBE0": -16.9, "HISS": -21.7}, "range_in_decades": 6.2}, "250 °C": {"prefactor_THz": 980.0, "log10_of_the_rate_per_second": {"HSE06": -6.8, "DD-PBE0": -7.8, "HISS": -11.3}, "range_in_decades": 4.4}, "400 °C": {"prefactor_THz": 880.0, "log10_of_the_rate_per_second": {"HSE06": -2.0, "DD-PBE0": -2.8, "HISS": -5.4}, "range_in_decades": 3.4}}, "notes": ["At the saddle, in r²SCAN, the highest filled level lies over the conduction edge or within 0.3 eV of it, so in a larger cell the band may take its electrons.", "At the saddle, relaxing in HSE06 led to another structure, with a move of 1.0 Å, so that has no value."]}], "notes": ["Its first way out only rearranged the O about it, while its electrons stayed on the same two metals. The search went on past such minima, and counted them as its own site."]}], "note_on_the_runs": "A run of rough relaxations has up to four, with the time of all and the steps of the longest.", "run_times": ["rough r²SCAN relaxations of a search, in our DFT code, 7 runs (153 atoms): 86 to 442 s each on 8 vCPUs (AMD EPYC, Intel Xeon).", "rough r²SCAN bands, with their saddles and descents, in our DFT code, 34 runs (153 atoms): 69 to 952 s each on 8 vCPUs (AMD EPYC, Intel Xeon).", "r²SCAN saddle search and single point, in our DFT code, 5 runs (153 atoms): 160 to 786 s each on 8 vCPUs (AMD EPYC, Intel Xeon).", "single points in HSE06, DD-PBE0, HISS, with the search for lower states, in our DFT code, 6 runs (153 atoms): 33 to 35 s each on one H200.", "HSE06 saddle search and single point, in our DFT code, 3 runs (153 atoms): 26 to 35 s each on one H200.", "r²SCAN relaxation and single point, in our DFT code, 4 runs (153 atoms): 125 to 878 s each on 8 vCPUs (AMD EPYC, Intel Xeon).", "HSE06 relaxation and single point, in our DFT code, 3 runs (153 atoms): 18 s each on one H200.", "the whole cell's rough r²SCAN force constants, by finite differences, in our DFT code, 5 runs (153 atoms): 124 to 128 s each on one H200.", "rough r²SCAN bands, with their saddles and descents, in our DFT code, 3 runs (153 atoms): 31 to 45 s each on one H100.", "single points in HSE06, DD-PBE0, HISS, with the search for lower states, in our DFT code, 2 runs (153 atoms): 677 to 6,416 s each on 16 vCPUs (AMD EPYC, Intel Xeon).", "HSE06 saddle search and single point, in our DFT code (153 atoms): 1,889 s on 16 vCPUs (AMD EPYC).", "HSE06 relaxation and single point, in our DFT code (153 atoms): 945 s on 16 vCPUs (Intel Xeon).", "the whole cell's rough r²SCAN force constants, by finite differences, in our DFT code (153 atoms): 145 s on one H100."]}